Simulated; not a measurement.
{"series": "Vacancies, alone or with a guest, diffusing along the Σ3 (112)[1-10] symmetric tilt boundary of TiN (rock salt)", "what_changes": "the moving element", "about": "These values are gathered from the members' own records, and the series may have further members that aren't given here. A pair of members is compared in the methods that have both. The methods disagree on it if two put it in opposite orders, each by more than any stated margin, and it's otherwise too close to tell if one is within that margin. Signs are counted likewise. A percentage is null where the mean size is within the margin. Agreement between methods doesn't show that they're right.", "quantities": [{"quantity": "migration barrier in the easiest direction, in eV", "methods_and_checks": [{"for": ["C in place of N, with one N vacancy", "the N vacancy", "O in place of N, with one N vacancy", "F in place of N, with one N vacancy", "Al in place of Ti, with one Ti vacancy", "Si in place of Ti, with one Ti vacancy", "Cl in place of N, with one N vacancy", "the Ti vacancy", "Cu in place of N, with one N vacancy", "Cu in place of Ti, with one Ti vacancy", "Ru in place of Ti, with one Ti vacancy", "W in place of Ti, with one Ti vacancy"], "about": "r²SCAN forms and saddles in the DFT code, from a learned potential's search, with the other methods as single points on those structures, scaled to their own lattices. They're at 0 K, with one defect in a small periodic cell. Each migration barrier counts from the lowest state in its own cell, so a boundary that binds the mover can have a higher one than the crystal and still carry more. A migration barrier leaves out the cost of forming the defect. No antisites were sought. Too few measurements could be compared to pass or fail our migration barriers in conducting compounds. The mean error of r²SCAN was 1.56 eV for 3 loosely measured activation energies of guests in films of TiN (205% of their size, with all of ours too high). Such measurements disagree widely, and a film may have open gaps between its grains."}, {"for": ["Fe in place of Ti, with one Ti vacancy", "Co in place of Ti, with one Ti vacancy"], "about": "r²SCAN forms and saddles in the DFT code, from a learned potential's search, with the other methods as single points on those structures, scaled to their own lattices. They're at 0 K, with one defect in a small periodic cell. Each migration barrier counts from the lowest state in its own cell, so a boundary that binds the mover can have a higher one than the crystal and still carry more. A migration barrier leaves out the cost of forming the defect. No antisites were sought. Too few measurements could be compared to pass or fail our migration barriers in conducting compounds. The mean error of r²SCAN was 1.56 eV for 3 loosely measured activation energies of guests in films of TiN (205% of their size, with all of ours too high). Such measurements disagree widely, and a film may have open gaps between its grains."}], "members": [{"member": "C in place of N, with one N vacancy", "r²SCAN": 3.44, "PBEsol": 3.37, "RPBE": 3.09}, {"member": "the N vacancy", "r²SCAN": 2.34, "PBEsol": 2.38, "RPBE": 2.05}, {"member": "O in place of N, with one N vacancy", "r²SCAN": 2.63, "PBEsol": 2.67, "RPBE": 2.33}, {"member": "F in place of N, with one N vacancy", "r²SCAN": 2.8, "PBEsol": 2.72, "RPBE": 2.29}, {"member": "Al in place of Ti, with one Ti vacancy", "r²SCAN": 2.46, "PBEsol": 2.5, "RPBE": 2.03}, {"member": "Si in place of Ti, with one Ti vacancy", "r²SCAN": 2.93, "PBEsol": 2.83, "RPBE": 2.48}, {"member": "Cl in place of N, with one N vacancy", "r²SCAN": 2.5, "PBEsol": 2.5, "RPBE": 2.13}, {"member": "the Ti vacancy", "r²SCAN": 2.53, "PBEsol": 2.56, "RPBE": 2.06}, {"member": "Fe in place of Ti, with one Ti vacancy", "r²SCAN": 2.68, "PBEsol": 2.75, "RPBE": 2.27}, {"member": "Co in place of Ti, with one Ti vacancy", "r²SCAN": 2.7, "PBEsol": 2.72, "RPBE": 2.23}, {"member": "Cu in place of N, with one N vacancy", "r²SCAN": 2.68, "PBEsol": 2.58, "RPBE": 2.42}, {"member": "Cu in place of Ti, with one Ti vacancy", "r²SCAN": 2.91, "PBEsol": 2.93, "RPBE": 2.58}, {"member": "Ru in place of Ti, with one Ti vacancy", "r²SCAN": 2.63, "PBEsol": 2.7, "RPBE": 2.19}, {"member": "W in place of Ti, with one Ti vacancy", "r²SCAN": 2.89, "PBEsol": 3.26, "RPBE": 2.77}], "agreement": {"margin": 0.05, "PBEsol against r²SCAN": {"on_each_member's_sign": {"agree": 14, "disagree": 0}, "on_each_pair's_order": {"agree": 71, "disagree": 0, "too_close_to_tell": 20}, "mean_difference": 0.025, "mean_absolute_difference_as_percent_of_the_mean_size": 2.8, "mean_absolute_difference_in_changes_between_members_as_percent_of_their_mean_size": 38.8}, "RPBE against r²SCAN": {"on_each_member's_sign": {"agree": 14, "disagree": 0}, "on_each_pair's_order": {"agree": 70, "disagree": 2, "too_close_to_tell": 19}, "mean_difference": -0.371, "mean_absolute_difference_as_percent_of_the_mean_size": 13.6, "mean_absolute_difference_in_changes_between_members_as_percent_of_their_mean_size": 40.7}}}, {"quantity": "segregation energy of the lowest state, in eV (negative where it's bound)", "methods_and_checks": [{"for": ["C in place of N, with one N vacancy", "the N vacancy", "O in place of N, with one N vacancy", "F in place of N, with one N vacancy", "Al in place of Ti, with one Ti vacancy", "Si in place of Ti, with one Ti vacancy", "Cl in place of N, with one N vacancy", "the Ti vacancy", "Cu in place of N, with one N vacancy", "Ru in place of Ti, with one Ti vacancy", "W in place of Ti, with one Ti vacancy"], "about": "r²SCAN forms and saddles in the DFT code, from a learned potential's search, with the other methods as single points on those structures, scaled to their own lattices. They're at 0 K, with one defect in a small periodic cell. Each migration barrier counts from the lowest state in its own cell, so a boundary that binds the mover can have a higher one than the crystal and still carry more. A migration barrier leaves out the cost of forming the defect. No antisites were sought. Too few measurements could be compared to pass or fail our migration barriers in conducting compounds. The mean error of r²SCAN was 1.56 eV for 3 loosely measured activation energies of guests in films of TiN (205% of their size, with all of ours too high). Such measurements disagree widely, and a film may have open gaps between its grains."}, {"for": ["Fe in place of Ti, with one Ti vacancy", "Co in place of Ti, with one Ti vacancy"], "about": "r²SCAN forms and saddles in the DFT code, from a learned potential's search, with the other methods as single points on those structures, scaled to their own lattices. They're at 0 K, with one defect in a small periodic cell. Each migration barrier counts from the lowest state in its own cell, so a boundary that binds the mover can have a higher one than the crystal and still carry more. A migration barrier leaves out the cost of forming the defect. No antisites were sought. Too few measurements could be compared to pass or fail our migration barriers in conducting compounds. The mean error of r²SCAN was 1.56 eV for 3 loosely measured activation energies of guests in films of TiN (205% of their size, with all of ours too high). Such measurements disagree widely, and a film may have open gaps between its grains."}, {"for": ["Cu in place of Ti, with one Ti vacancy"], "about": "r²SCAN forms and saddles in the DFT code, from a learned potential's search, with the other methods as single points on those structures, scaled to their own lattices. They're at 0 K, with one defect in a small periodic cell. Each migration barrier counts from the lowest state in its own cell, so a boundary that binds the mover can have a higher one than the crystal and still carry more. A migration barrier leaves out the cost of forming the defect. No antisites were sought. Too few measurements could be compared to pass or fail our migration barriers in conducting compounds. The mean error of r²SCAN was 1.56 eV for 3 loosely measured activation energies of guests in films of TiN (205% of their size, with all of ours too high). Such measurements disagree widely, and a film may have open gaps between its grains. The perfect crystal's energy, from which a segregation energy counts, is corrected to a cell of 432 sites, by r²SCAN's change there, in every method. "}], "members": [{"member": "C in place of N, with one N vacancy", "r²SCAN": -0.43, "PBEsol": -0.43, "RPBE": -0.35}, {"member": "the N vacancy", "r²SCAN": -0.43, "PBEsol": -0.44, "RPBE": -0.35}, {"member": "O in place of N, with one N vacancy", "r²SCAN": -1.15, "PBEsol": -1.14, "RPBE": -0.97}, {"member": "F in place of N, with one N vacancy", "r²SCAN": -1.84, "PBEsol": -1.77, "RPBE": -1.53}, {"member": "Al in place of Ti, with one Ti vacancy", "r²SCAN": -0.56, "PBEsol": -0.66, "RPBE": -0.45}, {"member": "Si in place of Ti, with one Ti vacancy", "r²SCAN": -1.5, "PBEsol": -1.28, "RPBE": -1.26}, {"member": "Cl in place of N, with one N vacancy", "r²SCAN": -3.58, "PBEsol": -3.54, "RPBE": -3.28}, {"member": "the Ti vacancy", "r²SCAN": -0.58, "PBEsol": -0.62, "RPBE": -0.44}, {"member": "Fe in place of Ti, with one Ti vacancy", "r²SCAN": -1.41, "PBEsol": -1.89, "RPBE": -1.45}, {"member": "Co in place of Ti, with one Ti vacancy", "r²SCAN": -1.46, "PBEsol": -1.95, "RPBE": -1.52}, {"member": "Cu in place of N, with one N vacancy", "r²SCAN": -4.14, "PBEsol": -3.97, "RPBE": -3.78}, {"member": "Cu in place of Ti, with one Ti vacancy", "r²SCAN": -1.74, "PBEsol": -1.8, "RPBE": -1.68}, {"member": "Ru in place of Ti, with one Ti vacancy", "r²SCAN": -2.2, "PBEsol": -2.25, "RPBE": -2.01}, {"member": "W in place of Ti, with one Ti vacancy", "r²SCAN": -1.5, "PBEsol": -1.4, "RPBE": -1.27}], "agreement": {"margin": 0.05, "PBEsol against r²SCAN": {"on_each_member's_sign": {"agree": 14, "disagree": 0}, "on_each_pair's_order": {"agree": 78, "disagree": 6, "too_close_to_tell": 7}, "mean_difference": -0.0443, "mean_absolute_difference_as_percent_of_the_mean_size": 8.2, "mean_absolute_difference_in_changes_between_members_as_percent_of_their_mean_size": 18.0}, "RPBE against r²SCAN": {"on_each_member's_sign": {"agree": 14, "disagree": 0}, "on_each_pair's_order": {"agree": 81, "disagree": 3, "too_close_to_tell": 7}, "mean_difference": 0.156, "mean_absolute_difference_as_percent_of_the_mean_size": 10.6, "mean_absolute_difference_in_changes_between_members_as_percent_of_their_mean_size": 12.4}}}, {"quantity": "migration barrier in the easiest direction less the perfect crystal's, in eV", "methods_and_checks": [{"for": ["C in place of N, with one N vacancy", "the N vacancy", "O in place of N, with one N vacancy", "F in place of N, with one N vacancy", "Al in place of Ti, with one Ti vacancy", "Si in place of Ti, with one Ti vacancy", "Cl in place of N, with one N vacancy", "the Ti vacancy", "Cu in place of N, with one N vacancy", "Cu in place of Ti, with one Ti vacancy", "Ru in place of Ti, with one Ti vacancy", "W in place of Ti, with one Ti vacancy"], "about": "r²SCAN forms and saddles in the DFT code, from a learned potential's search, with the other methods as single points on those structures, scaled to their own lattices. They're at 0 K, with one defect in a small periodic cell. Each migration barrier counts from the lowest state in its own cell, so a boundary that binds the mover can have a higher one than the crystal and still carry more. A migration barrier leaves out the cost of forming the defect. No antisites were sought. Too few measurements could be compared to pass or fail our migration barriers in conducting compounds. The mean error of r²SCAN was 1.56 eV for 3 loosely measured activation energies of guests in films of TiN (205% of their size, with all of ours too high). Such measurements disagree widely, and a film may have open gaps between its grains."}, {"for": ["Fe in place of Ti, with one Ti vacancy", "Co in place of Ti, with one Ti vacancy"], "about": "r²SCAN forms and saddles in the DFT code, from a learned potential's search, with the other methods as single points on those structures, scaled to their own lattices. They're at 0 K, with one defect in a small periodic cell. Each migration barrier counts from the lowest state in its own cell, so a boundary that binds the mover can have a higher one than the crystal and still carry more. A migration barrier leaves out the cost of forming the defect. No antisites were sought. Too few measurements could be compared to pass or fail our migration barriers in conducting compounds. The mean error of r²SCAN was 1.56 eV for 3 loosely measured activation energies of guests in films of TiN (205% of their size, with all of ours too high). Such measurements disagree widely, and a film may have open gaps between its grains."}], "members": [{"member": "C in place of N, with one N vacancy", "r²SCAN": -1.11, "PBEsol": -1.05, "RPBE": -1.05}, {"member": "the N vacancy", "r²SCAN": -1.44, "PBEsol": -1.33, "RPBE": -1.28}, {"member": "O in place of N, with one N vacancy", "r²SCAN": -0.77, "PBEsol": -0.69, "RPBE": -0.68}, {"member": "F in place of N, with one N vacancy", "r²SCAN": -0.13, "PBEsol": -0.19, "RPBE": -0.33}, {"member": "Al in place of Ti, with one Ti vacancy", "r²SCAN": -1.36, "PBEsol": -1.44, "RPBE": -1.45}, {"member": "Si in place of Ti, with one Ti vacancy", "r²SCAN": -0.78, "PBEsol": -1.14, "RPBE": -0.83}, {"member": "Cl in place of N, with one N vacancy", "r²SCAN": -1.22, "PBEsol": -0.96, "RPBE": -1.2}, {"member": "the Ti vacancy", "r²SCAN": -1.34, "PBEsol": -1.45, "RPBE": -1.47}, {"member": "Fe in place of Ti, with one Ti vacancy", "r²SCAN": -0.54, "PBEsol": -0.41, "RPBE": -0.51}, {"member": "Co in place of Ti, with one Ti vacancy", "r²SCAN": -0.46, "PBEsol": -0.4, "RPBE": -0.54}, {"member": "Cu in place of N, with one N vacancy", "r²SCAN": -0.24, "PBEsol": -0.25, "RPBE": -0.14}, {"member": "Cu in place of Ti, with one Ti vacancy", "r²SCAN": 0.01, "PBEsol": -0.07, "RPBE": -0.04}, {"member": "Ru in place of Ti, with one Ti vacancy", "r²SCAN": -1.01, "PBEsol": -1.03, "RPBE": -1.08}, {"member": "W in place of Ti, with one Ti vacancy", "r²SCAN": -1.52, "PBEsol": -1.43, "RPBE": -1.34}], "agreement": {"margin": 0.05, "PBEsol against r²SCAN": {"on_each_member's_sign": {"agree": 13, "disagree": 0, "too_close_to_tell": 1}, "on_each_pair's_order": {"agree": 78, "disagree": 7, "too_close_to_tell": 6}, "mean_difference": 0.005, "mean_absolute_difference_as_percent_of_the_mean_size": 12.7, "mean_absolute_difference_in_changes_between_members_as_percent_of_their_mean_size": 26.5}, "RPBE against r²SCAN": {"on_each_member's_sign": {"agree": 13, "disagree": 0, "too_close_to_tell": 1}, "on_each_pair's_order": {"agree": 82, "disagree": 5, "too_close_to_tell": 4}, "mean_difference": -0.00214, "mean_absolute_difference_as_percent_of_the_mean_size": 11.0, "mean_absolute_difference_in_changes_between_members_as_percent_of_their_mean_size": 21.7}}}, {"quantity": "activation energy of that mover's dilute flux in the easiest direction less the perfect crystal's, in eV (with the segregation energy counted)", "methods_and_checks": [{"for": ["C in place of N, with one N vacancy", "the N vacancy", "O in place of N, with one N vacancy", "F in place of N, with one N vacancy", "Al in place of Ti, with one Ti vacancy", "Si in place of Ti, with one Ti vacancy", "Cl in place of N, with one N vacancy", "the Ti vacancy", "Cu in place of N, with one N vacancy", "Ru in place of Ti, with one Ti vacancy", "W in place of Ti, with one Ti vacancy"], "about": "r²SCAN forms and saddles in the DFT code, from a learned potential's search, with the other methods as single points on those structures, scaled to their own lattices. They're at 0 K, with one defect in a small periodic cell. Each migration barrier counts from the lowest state in its own cell, so a boundary that binds the mover can have a higher one than the crystal and still carry more. A migration barrier leaves out the cost of forming the defect. No antisites were sought. Too few measurements could be compared to pass or fail our migration barriers in conducting compounds. The mean error of r²SCAN was 1.56 eV for 3 loosely measured activation energies of guests in films of TiN (205% of their size, with all of ours too high). Such measurements disagree widely, and a film may have open gaps between its grains."}, {"for": ["Fe in place of Ti, with one Ti vacancy", "Co in place of Ti, with one Ti vacancy"], "about": "r²SCAN forms and saddles in the DFT code, from a learned potential's search, with the other methods as single points on those structures, scaled to their own lattices. They're at 0 K, with one defect in a small periodic cell. Each migration barrier counts from the lowest state in its own cell, so a boundary that binds the mover can have a higher one than the crystal and still carry more. A migration barrier leaves out the cost of forming the defect. No antisites were sought. Too few measurements could be compared to pass or fail our migration barriers in conducting compounds. The mean error of r²SCAN was 1.56 eV for 3 loosely measured activation energies of guests in films of TiN (205% of their size, with all of ours too high). Such measurements disagree widely, and a film may have open gaps between its grains."}, {"for": ["Cu in place of Ti, with one Ti vacancy"], "about": "r²SCAN forms and saddles in the DFT code, from a learned potential's search, with the other methods as single points on those structures, scaled to their own lattices. They're at 0 K, with one defect in a small periodic cell. Each migration barrier counts from the lowest state in its own cell, so a boundary that binds the mover can have a higher one than the crystal and still carry more. A migration barrier leaves out the cost of forming the defect. No antisites were sought. Too few measurements could be compared to pass or fail our migration barriers in conducting compounds. The mean error of r²SCAN was 1.56 eV for 3 loosely measured activation energies of guests in films of TiN (205% of their size, with all of ours too high). Such measurements disagree widely, and a film may have open gaps between its grains. The perfect crystal's energy, from which a segregation energy counts, is corrected to a cell of 432 sites, by r²SCAN's change there, in every method. "}], "members": [{"member": "C in place of N, with one N vacancy", "r²SCAN": -1.54, "PBEsol": -1.48, "RPBE": -1.39}, {"member": "the N vacancy", "r²SCAN": -1.87, "PBEsol": -1.77, "RPBE": -1.63}, {"member": "O in place of N, with one N vacancy", "r²SCAN": -1.93, "PBEsol": -1.83, "RPBE": -1.65}, {"member": "F in place of N, with one N vacancy", "r²SCAN": -1.97, "PBEsol": -1.96, "RPBE": -1.85}, {"member": "Al in place of Ti, with one Ti vacancy", "r²SCAN": -1.92, "PBEsol": -2.1, "RPBE": -1.9}, {"member": "Si in place of Ti, with one Ti vacancy", "r²SCAN": -2.27, "PBEsol": -2.42, "RPBE": -2.1}, {"member": "Cl in place of N, with one N vacancy", "r²SCAN": -4.8, "PBEsol": -4.5, "RPBE": -4.47}, {"member": "the Ti vacancy", "r²SCAN": -1.92, "PBEsol": -2.07, "RPBE": -1.92}, {"member": "Fe in place of Ti, with one Ti vacancy", "r²SCAN": -1.95, "PBEsol": -2.3, "RPBE": -1.95}, {"member": "Co in place of Ti, with one Ti vacancy", "r²SCAN": -1.92, "PBEsol": -2.35, "RPBE": -2.06}, {"member": "Cu in place of N, with one N vacancy", "r²SCAN": -4.37, "PBEsol": -4.22, "RPBE": -3.92}, {"member": "Cu in place of Ti, with one Ti vacancy", "r²SCAN": -1.73, "PBEsol": -1.87, "RPBE": -1.72}, {"member": "Ru in place of Ti, with one Ti vacancy", "r²SCAN": -3.21, "PBEsol": -3.28, "RPBE": -3.09}, {"member": "W in place of Ti, with one Ti vacancy", "r²SCAN": -3.03, "PBEsol": -2.83, "RPBE": -2.62}], "agreement": {"margin": 0.05, "PBEsol against r²SCAN": {"on_each_member's_sign": {"agree": 14, "disagree": 0}, "on_each_pair's_order": {"agree": 71, "disagree": 1, "too_close_to_tell": 19}, "mean_difference": -0.0393, "mean_absolute_difference_as_percent_of_the_mean_size": 6.9, "mean_absolute_difference_in_changes_between_members_as_percent_of_their_mean_size": 23.8}, "RPBE against r²SCAN": {"on_each_member's_sign": {"agree": 14, "disagree": 0}, "on_each_pair's_order": {"agree": 69, "disagree": 2, "too_close_to_tell": 20}, "mean_difference": 0.154, "mean_absolute_difference_as_percent_of_the_mean_size": 7.1, "mean_absolute_difference_in_changes_between_members_as_percent_of_their_mean_size": 19.7}}}]}